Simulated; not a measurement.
{"material": "I4/mmm TiAl₃(101) on I4₁/a NbO₂(101)", "family": "metals on semiconductors and insulators", "design": {"substrate": "NbO2", "film": "TiAl3", "fit": 1}, "method": "One abrupt interface between two stoichiometric slabs in vacuum, at 0 K, with the film strained to the substrate. Indices are on the axes of each space group's standard setting. Each crystal was relaxed beforehand in r²SCAN+rVV10 in VASP. The learned potential PET-MAD ranked its faces and endings, and with D3 chose the arrangement, and but for magnetic metals and some other magnets set the film's thinning and inner displacements and each slab's far face, which DFT holds as they are. r²SCAN+rVV10 in our DFT code (PAW, 480 eV, dipole correction) relaxed up to 6 Å on each side of the interface, and the same atoms of each slab alone, for up to three pairs of endings. The values are those of the pair with the highest work of separation less the cost of its two cuts, which is the potential's less what the bare slabs gain in DFT. Band edges are those of the unstrained bulk crystals in HSE06, plus any spin–orbit shift from r²SCAN in VASP, lined up by the atoms' potentials in each slab's middle, and followed to the interface along any field there.", "check_against_measurements": {"summary": "The barriers were compared with published measurements on 249 pairs, whatever face was measured and with a pair's two barriers related by its measured gap, and were 0.45 eV off for electrons and 0.53 for holes (root mean square), with the largest misses on wide gaps. Their differences between two substrates under one metal beat predicting none, though for electrons only narrowly without the gaps of over 5 eV, but those between two metals on one substrate didn't: they were 0.44 eV off against 0.38, though 70% of those measured at 0.2 eV or more had the right sign. The works were compared with those of 62 pairs, mostly from liquid drops on ceramics or glass and then raised by 28% (the median by which the solid metals' calculated surface energies exceed their liquids' measured surface tensions), and were 0.76 J/m² too high on average, most of all on nitrides, SiC and diamond, and their differences were worse than predicting none (1.04 against 0.54 J/m²). The dipole is unchecked. Where two metals' barriers were calculated to differ by 0.65 eV or more, the measured difference was typically a third of that, so a ranking of metals is the calculation's, and may not hold in real contacts. The 25 electron barriers that were calculated at 0.6 eV or less, with 1.5 eV or more for holes, were 0.5 eV too low on average. About a fifth of the library was added after this comparison: most of its magnets, ordered alloys and semimetals, every crystal of over 24 atoms, and those with Pr, Nd or a noble gas. Eleven electron barriers with those metals, seven of them Cr's, were then 0.77 eV off, or 0.43 without Cr on BN, which was 2.2 eV too low. Three more were stopped unfinished.", "properties": {"electron barrier": {"bar": "missed, with an error in a change of substrate of 0.63 eV, against a bar of 0.40 and 1.31 for predicting no change", "least_change_taken_as_resolved": "0.65 eV"}, "hole barrier": {"bar": "missed, with an error in a change of substrate of 0.80 eV, against a bar of 0.40 and 1.71 for predicting no change", "least_change_taken_as_resolved": "0.8 eV"}}, "failed": {"a barrier's change between two metals on one substrate": "an error of 0.44 eV, against a bar of 0.40 and 0.38 for predicting no change", "work of separation": "an error in a change of 1.04 J/m², against a bar of 0.45 and 0.54 for predicting no change"}}, "known_limit": "Against measurements of liquid metals on crystals with a gap, this method's works of separation did worse than predicting no change. They are those of ideal, clean faces, and can be many times the measured ones, above all on diamond, SiC and nitrides. Our DFT code often warns that a k-mesh, which is shifted off Γ, lacks the crystal's symmetry. For 107 bulk crystals with that warning, the HSE06 gaps were within 0.1 eV of VASP's. Its effect on the slabs is untested.", "warnings": ["Only those faces of NbO₂ that have small cells were tried, so it may have one of lower energy.", "Nothing tests how far the two crystals would react in time, or whether this interface could be grown. Other faces, endings or oxygen contents can give very different values."], "caution": "Some of these results are doubtful; see the notes after them.", "substrate": {"formula": "NbO2", "space_group": "I4_1/a", "lattice_lengths_A": [13.685, 13.685, 5.986], "face": "(101)", "cells_in_the_ending": 1, "outer_planes_before_relaxing": "O₂, Nb₂O₄ at 0.8 Å, Nb₂ at 1.0 Å, O₄ at 1.5 Å (the cut goes through a plane of O₃, and leaves it partly filled, with O₂)", "on_the_relaxed_bare_face": "each element's outermost atom lies at a depth of 0.0 Å for O and 1.0 Å for Nb", "hse06_gap_eV": 1.52, "r2scan_rvv10_gap_without_spin_orbit_coupling_eV": 0.72, "spin_orbit_coupling_included": true, "bare_ionisation_energy_eV": 4.67, "bare_electron_affinity_eV": 3.15}, "film": {"formula": "TiAl3", "space_group": "I4/mmm", "lattice_lengths_A": [3.816, 3.816, 8.548], "face": "(101)", "cells_in_the_ending": 1, "outer_planes_before_relaxing": "Al, Ti at 0.9 Å, Al at 1.7 Å, Al at 2.6 Å", "on_the_relaxed_bare_face": "each element's outermost atom lies at a depth of 0.0 Å for Al and 0.8 Å for Ti", "note": "The lattice lengths are the unstrained crystal's, and the bare levels the strained film's.", "bare_work_function_eV": 4.47}, "fit": "6 cells of TiAl₃(101) on 1 of NbO₂(101), with [1-5-1] along [1-1-1], in 102.2 Å² and 336 atoms; the film is strained by +0.3% and −4.9% in the plane and +2.1% along its normal", "values": {"electron_barrier_eV": 0.43, "hole_barrier_eV": 1.09, "work_of_separation_J_per_m2": 2.38, "shortest_distance_across_A": 1.77, "interface_dipole_eV": 0.89}, "standard_errors": {"electron_barrier_eV": 0.2, "hole_barrier_eV": 0.2, "interface_dipole_eV": 0.2}, "definitions": {"electron_barrier_eV": "The substrate's conduction edge less the Fermi level.", "hole_barrier_eV": "The Fermi level less the substrate's valence edge.", "work_of_separation_J_per_m2": "The energy to part the interface into two relaxed slabs, with the film still strained.", "shortest_distance_across_A": "The shortest distance between an atom of the substrate and one of the film.", "interface_dipole_eV": "How far joining raises the film's levels against the substrate's, from where a common vacuum level puts them.", "standard_errors": "Rough allowances for tied endings, a field in a slab, charge in r²SCAN's bands or a semimetal's gap on the k-mesh. They aren't statistical, and leave out the method's own error."}, "search": ["the learned potential PET-MAD, with D3's dispersion, relaxed 64 placings of 2 pairs of endings, and has a work of separation of 2.29 J/m² for this one", "NbO₂ ends, before relaxing and in one cell of its face, in O₂, Nb₂O₄ at 0.8 Å, Nb₂ at 1.0 Å, O₄ at 1.5 Å (the cut goes through a plane of O₃, and leaves it partly filled, with O₂)", "TiAl₃ ends, before relaxing and in one cell of its face, in Al, Ti at 0.9 Å, Al at 1.7 Å, Al at 2.6 Å"], "other_endings": ["in the same DFT with TiAl₃ ending in Al, Al at 0.9 Å, Ti at 1.7 Å, Al at 2.6 Å, which ranks 0.80 J/m² behind: electron barrier 0.45 eV, hole barrier 1.07 eV, dipole +0.30 eV and work of separation 1.58 J/m², with a bare work function of 3.90 eV for TiAl₃ and Al–O nearest across (its joined cell's furthest atom, of Al, moved 0.79 Å; less sure, for charge in r²SCAN's own bands and states deep in a bare slab's gap)"], "bonding": "shortest distance across 1.77 Å (Al–O, the film's atom first); contacts within 1.17 times their covalent radii and 0.7 Å of both atoms' shortest: Al–O 7.8 per nm² at 1.77–2.05 Å, Ti–O 5.9 per nm² at 2.03–2.31 Å, Ti–Nb 2.0 per nm² at 2.71–3.10 Å, Al–Nb 3.9 per nm² at 2.84–3.27 Å", "structure": {"cell_A": [[10.129, 0.0, 0.0], [0.884, 10.091, 0.0], [0.0, 0.0, 56.0]], "symbols": "O O Nb O O O O Nb Nb Nb O O O O Nb O O O O Nb Nb Nb O O O O Nb Nb Nb O O O O Nb O O O O Nb Nb Nb O O O O Nb O O O O Nb O O O O Nb Nb Nb O O O O Nb O O O O Nb Nb Nb O O O O Nb Nb Nb O O O O Nb O O O O Nb Nb Nb O O O O Nb O O O O Nb O O O O Nb Nb Nb O O O O Nb O O O O Nb Nb Nb O O O O Nb Nb Nb O O O O Nb O O O O Nb Nb Nb O O O O Nb O O O O Nb O O O O Nb Nb Nb O O O O Nb O O O O Nb Nb Nb O O O O Nb Nb Nb O O O O Nb O O O O Nb Nb Nb O O O O Nb O O O O Nb O O O O Nb Nb Nb O O O O Nb O O O O Nb Nb Nb O O O O Nb Nb Nb O O O O Nb O O O O Nb Nb Nb O O O O Nb O O Al Al Ti Al Al Al Ti Al Al Al Ti Al Al Al Ti Al Al Al Ti Al Al Al Ti Al Al Al Ti Al Al Al Ti Al Al Al Ti Al Al Al Ti Al Al Al Ti Al Al Al Ti Al Al Al Ti Al Al Al Ti Al Al Al Ti Al Al Al Ti Al Al Al Ti Al Al Al Ti Al Al Al Ti Al Al Al Ti Al Al Al Ti Al Al Al Ti Al Al Al Ti Al Al Al Ti Al", "substrate_atoms": 240, "positions_from_the_learned_potential_A": [[6.45, 8.14, 7.36], [0.94, 3.19, 7.37], [2.05, 4.2, 8.45], [6.2, 5.37, 8.07], [8.22, 3.2, 8.07], [0.71, 0.34, 8.06], [3.57, 8.2, 8.06], [7.59, 9.23, 8.34], [9.63, 1.87, 8.32], [5.02, 6.9, 8.33], [0.81, 7.72, 8.87], [5.43, 2.7, 8.86], [8.15, 0.49, 8.54], [3.5, 5.51, 8.6], [6.8, 3.91, 9.14], [8.26, 7.81, 9.45], [5.3, 0.01, 9.29], [2.73, 2.77, 9.49], [0.69, 5.03, 9.48], [2.17, 8.96, 9.11], [4.08, 1.42, 9.78], [9.59, 6.47, 9.84], [10.16, 2.32, 10.14], [5.5, 7.43, 10.15], [2.61, 0.04, 10.24], [8.08, 5.12, 10.28], [8.61, 1.06, 10.66], [4.17, 5.98, 10.69], [6.91, 8.74, 10.83], [7.34, 2.48, 10.81], [5.44, 4.58, 10.83], [2.69, 7.57, 10.86], [0.85, 9.59, 10.86], [1.38, 3.6, 11.04], [4.71, 1.99, 11.52], [10.17, 7.03, 11.63], [2.69, 4.85, 11.7], [8.25, 9.83, 11.73], [3.31, 0.56, 12.09], [8.63, 5.79, 12.13], [1.5, 8.33, 12.15], [5.5, 9.2, 12.27], [7.3, 7.23, 12.21], [9.99, 4.25, 12.29], [1.92, 2.04, 12.29], [6.03, 3.2, 12.45], [4.57, 6.53, 12.69], [9.2, 1.44, 12.7], [7.37, 4.43, 13.06], [2.74, 9.46, 13.08], [0.4, 2.7, 13.41], [4.51, 3.9, 13.56], [6.58, 1.63, 13.57], [10.12, 8.79, 13.6], [1.84, 6.77, 13.6], [5.82, 7.66, 13.69], [7.89, 0.07, 13.75], [3.07, 5.31, 13.78], [9.22, 6.12, 14.16], [3.71, 1.07, 14.17], [7.26, 8.97, 14.32], [1.72, 3.9, 14.42], [5.05, 2.31, 14.77], [6.58, 6.26, 14.92], [4.5, 8.53, 14.94], [0.94, 1.35, 14.97], [9.22, 3.36, 14.98], [10.45, 7.25, 15.1], [3.07, 9.98, 15.13], [7.87, 4.72, 15.15], [8.46, 0.78, 15.54], [3.8, 5.79, 15.66], [1.75, 8.57, 15.68], [6.33, 3.49, 15.8], [7.8, 9.65, 16.19], [2.47, 4.38, 16.21], [5.23, 7.11, 16.24], [5.57, 0.91, 16.36], [3.72, 2.92, 16.37], [1.04, 5.83, 16.4], [9.09, 8.1, 16.42], [9.74, 1.97, 16.57], [2.94, 0.38, 16.92], [8.42, 5.39, 17.02], [0.96, 3.2, 17.17], [6.46, 8.24, 17.18], [2.47, 9.05, 17.56], [6.9, 4.21, 17.59], [9.86, 6.7, 17.64], [3.71, 7.59, 17.74], [5.56, 5.58, 17.74], [8.21, 2.65, 17.77], [0.15, 0.37, 17.78], [4.26, 1.57, 17.93], [2.8, 4.9, 18.25], [8.3, 9.93, 18.28], [5.61, 2.81, 18.54], [0.97, 7.84, 18.57], [8.76, 1.08, 18.9], [2.74, 2.28, 19.04], [4.81, 0.01, 19.05], [8.35, 7.17, 19.08], [10.2, 5.15, 19.09], [4.05, 6.04, 19.18], [7.0, 8.54, 19.24], [1.3, 3.69, 19.26], [7.45, 4.5, 19.64], [2.82, 9.54, 19.66], [5.49, 7.35, 19.81], [10.08, 2.28, 19.9], [3.28, 0.68, 20.25], [4.82, 4.64, 20.41], [2.74, 6.91, 20.42], [10.19, 9.82, 20.46], [7.45, 1.74, 20.46], [8.68, 5.63, 20.58], [1.31, 8.36, 20.61], [6.11, 3.1, 20.63], [7.58, 9.25, 21.03], [2.03, 4.17, 21.15], [10.11, 6.95, 21.16], [4.56, 1.87, 21.28], [6.03, 8.03, 21.68], [0.7, 2.76, 21.7], [3.46, 5.49, 21.73], [4.69, 9.38, 21.85], [1.95, 1.3, 21.85], [9.4, 4.21, 21.89], [7.32, 6.48, 21.9], [7.97, 0.35, 22.06], [2.06, 8.85, 22.41], [6.65, 3.77, 22.5], [9.32, 1.58, 22.65], [4.69, 6.62, 22.67], [0.7, 7.43, 23.05], [5.13, 2.59, 23.07], [8.09, 5.08, 23.13], [1.94, 5.97, 23.22], [3.79, 3.95, 23.23], [6.44, 1.03, 23.26], [9.4, 8.84, 23.27], [3.37, 10.04, 23.41], [1.04, 3.28, 23.74], [6.53, 8.31, 23.77], [3.84, 1.19, 24.02], [9.34, 6.22, 24.05], [7.88, 9.55, 24.38], [0.97, 0.66, 24.52], [3.93, 8.48, 24.54], [6.58, 5.55, 24.56], [8.43, 3.53, 24.57], [2.28, 4.42, 24.66], [5.24, 6.92, 24.72], [9.67, 2.07, 24.74], [5.68, 2.88, 25.13], [1.05, 7.92, 25.14], [3.72, 5.73, 25.29], [8.31, 0.66, 25.38], [2.4, 9.15, 25.74], [3.05, 3.02, 25.89], [0.97, 5.29, 25.91], [8.42, 8.2, 25.94], [5.69, 0.12, 25.95], [6.91, 4.01, 26.06], [9.67, 6.74, 26.1], [4.34, 1.48, 26.12], [5.81, 7.63, 26.51], [0.26, 2.55, 26.63], [8.34, 5.33, 26.65], [2.79, 0.25, 26.77], [4.26, 6.41, 27.16], [9.07, 1.14, 27.18], [1.69, 3.87, 27.21], [2.92, 7.76, 27.33], [1.07, 9.77, 27.33], [7.64, 2.59, 27.37], [5.56, 4.86, 27.39], [7.09, 8.82, 27.54], [10.42, 7.23, 27.89], [4.88, 2.15, 27.99], [8.43, 10.05, 28.13], [2.92, 5.0, 28.15], [9.07, 5.81, 28.53], [3.37, 0.96, 28.56], [6.32, 3.46, 28.61], [10.3, 4.35, 28.7], [2.02, 2.33, 28.71], [5.56, 9.5, 28.74], [7.63, 7.22, 28.75], [1.61, 8.42, 28.89], [9.42, 1.65, 29.21], [4.76, 6.67, 29.21], [2.95, 9.68, 29.53], [7.58, 4.61, 29.55], [6.09, 7.91, 29.83], [10.23, 9.12, 30.06], [2.13, 6.82, 29.94], [4.86, 3.93, 30.1], [6.7, 1.98, 30.14], [0.47, 2.8, 30.19], [3.44, 5.29, 30.16], [7.95, 0.48, 30.24], [3.97, 1.32, 30.61], [9.36, 6.29, 30.64], [1.93, 4.09, 30.73], [7.47, 9.17, 30.78], [0.7, 7.55, 31.27], [1.28, 1.46, 31.47], [9.32, 3.68, 31.5], [6.46, 6.53, 31.38], [4.81, 8.56, 31.29], [5.2, 2.47, 31.64], [7.84, 5.22, 31.5], [3.54, 10.06, 31.54], [3.82, 6.13, 31.93], [8.73, 0.9, 32.25], [6.67, 3.78, 32.22], [2.03, 8.74, 32.16], [2.45, 4.73, 32.56], [8.15, 9.62, 32.63], [10.0, 2.28, 32.74], [1.12, 6.11, 32.84], [9.44, 8.15, 32.68], [5.9, 1.08, 32.78], [3.95, 3.4, 32.71], [4.98, 7.36, 32.92], [8.42, 5.6, 33.28], [3.41, 0.64, 33.29], [6.65, 8.35, 33.17], [1.31, 3.37, 33.68], [6.89, 4.23, 34.33], [2.77, 9.51, 33.93], [4.71, 0.87, 34.74], [8.59, 2.91, 34.33], [0.91, 1.07, 34.56], [3.52, 7.62, 34.38], [5.55, 5.73, 33.9], [9.72, 6.74, 34.34], [0.98, 8.58, 34.79], [5.81, 2.58, 34.91], [0.65, 4.11, 48.64], [1.48, 1.69, 47.9], [9.2, 0.87, 47.0], [10.4, 3.32, 46.11], [1.03, 0.74, 45.22], [2.23, 3.19, 44.34], [9.9, 2.29, 43.46], [0.97, 4.75, 42.58], [1.72, 2.15, 41.68], [9.39, 1.24, 40.79], [0.49, 3.67, 39.93], [1.28, 1.06, 39.01], [2.49, 3.51, 38.16], [10.16, 2.61, 37.33], [7.52, 1.87, 35.98], [1.92, 2.55, 35.23], [1.1, 9.16, 48.64], [1.92, 6.74, 47.9], [9.64, 5.91, 47.0], [10.84, 8.36, 46.11], [1.47, 5.78, 45.22], [2.67, 8.24, 44.34], [10.34, 7.33, 43.46], [1.41, 9.79, 42.58], [2.16, 7.19, 41.68], [9.81, 6.29, 40.81], [0.88, 8.77, 39.91], [1.68, 6.13, 39.1], [2.82, 8.54, 38.15], [10.45, 7.62, 37.4], [8.08, 6.75, 36.56], [2.17, 7.3, 35.56], [3.88, 2.43, 48.64], [4.71, 0.01, 47.9], [3.18, 9.28, 47.0], [3.5, 1.64, 46.11], [5.14, 9.15, 45.22], [5.45, 1.51, 44.34], [3.0, 0.61, 43.46], [4.2, 3.06, 42.58], [4.95, 0.46, 41.68], [3.35, 9.64, 40.82], [3.71, 2.01, 39.92], [5.29, 9.54, 39.06], [5.71, 1.93, 38.15], [3.26, 0.96, 37.15], [0.69, 0.01, 36.38], [6.93, 8.42, 34.93], [7.55, 5.79, 48.64], [8.38, 3.37, 47.9], [5.97, 2.55, 47.0], [7.17, 5.0, 46.11], [7.93, 2.42, 45.22], [9.13, 4.87, 44.34], [6.67, 3.97, 43.46], [7.87, 6.43, 42.58], [8.62, 3.83, 41.68], [6.16, 2.92, 40.81], [7.35, 5.39, 39.91], [8.15, 2.8, 39.07], [9.35, 5.22, 38.27], [6.93, 4.33, 37.24], [4.5, 3.35, 36.28], [9.16, 4.18, 35.58], [4.33, 7.48, 48.64], [5.15, 5.06, 47.9], [2.74, 4.23, 47.0], [3.94, 6.68, 46.11], [4.7, 4.1, 45.22], [5.9, 6.55, 44.34], [3.44, 5.65, 43.46], [4.64, 8.11, 42.58], [5.39, 5.51, 41.68], [2.94, 4.59, 40.8], [4.12, 7.06, 39.94], [4.94, 4.47, 39.04], [6.06, 7.03, 38.2], [3.6, 5.95, 37.32], [1.18, 5.07, 36.51], [5.59, 6.04, 35.7], [7.11, 0.75, 48.64], [8.82, 8.42, 47.9], [6.41, 7.6, 47.0], [7.61, 10.05, 46.11], [8.37, 7.47, 45.22], [9.57, 9.92, 44.34], [7.11, 9.02, 43.46], [7.43, 1.38, 42.58], [9.06, 8.87, 41.68], [6.57, 7.98, 40.82], [6.9, 0.35, 39.93], [8.52, 7.89, 39.06], [8.8, 0.23, 38.06], [7.14, 9.55, 37.21], [4.63, 8.48, 36.25], [9.32, 9.23, 35.53]], "relaxed_positions_A": [[6.45, 8.14, 7.36], [0.94, 3.19, 7.37], [2.05, 4.2, 8.45], [6.2, 5.37, 8.07], [8.22, 3.2, 8.07], [0.71, 0.34, 8.06], [3.57, 8.2, 8.06], [7.59, 9.23, 8.34], [9.63, 1.87, 8.32], [5.02, 6.9, 8.33], [0.81, 7.72, 8.87], [5.43, 2.7, 8.86], [8.15, 0.49, 8.54], [3.5, 5.51, 8.6], [6.8, 3.91, 9.14], [8.26, 7.81, 9.45], [5.3, 0.01, 9.29], [2.73, 2.77, 9.49], [0.69, 5.03, 9.48], [2.17, 8.96, 9.11], [4.08, 1.42, 9.78], [9.59, 6.47, 9.84], [10.16, 2.32, 10.14], [5.5, 7.43, 10.15], [2.61, 0.04, 10.24], [8.08, 5.12, 10.28], [8.61, 1.06, 10.66], [4.17, 5.98, 10.69], [6.91, 8.74, 10.83], [7.34, 2.48, 10.81], [5.44, 4.58, 10.83], [2.69, 7.57, 10.86], [0.85, 9.59, 10.86], [1.38, 3.6, 11.04], [4.71, 1.99, 11.52], [10.17, 7.03, 11.63], [2.69, 4.85, 11.7], [8.25, 9.83, 11.73], [3.31, 0.56, 12.09], [8.63, 5.79, 12.13], [1.5, 8.33, 12.15], [5.5, 9.2, 12.27], [7.3, 7.23, 12.21], [9.99, 4.25, 12.29], [1.92, 2.04, 12.29], [6.03, 3.2, 12.45], [4.57, 6.53, 12.69], [9.2, 1.44, 12.7], [7.37, 4.43, 13.06], [2.74, 9.46, 13.08], [0.4, 2.7, 13.41], [4.51, 3.9, 13.56], [6.58, 1.63, 13.57], [10.12, 8.79, 13.6], [1.84, 6.77, 13.6], [5.82, 7.66, 13.69], [7.89, 0.07, 13.75], [3.07, 5.31, 13.78], [9.22, 6.12, 14.16], [3.71, 1.07, 14.17], [7.26, 8.97, 14.32], [1.72, 3.9, 14.42], [5.05, 2.31, 14.77], [6.58, 6.26, 14.92], [4.5, 8.53, 14.94], [0.94, 1.35, 14.97], [9.22, 3.36, 14.98], [10.45, 7.25, 15.1], [3.07, 9.98, 15.13], [7.87, 4.72, 15.15], [8.46, 0.78, 15.54], [3.8, 5.79, 15.66], [1.75, 8.57, 15.68], [6.33, 3.49, 15.8], [7.8, 9.65, 16.19], [2.47, 4.38, 16.21], [5.23, 7.11, 16.24], [5.57, 0.91, 16.36], [3.72, 2.92, 16.37], [1.04, 5.83, 16.4], [9.09, 8.1, 16.42], [9.74, 1.97, 16.57], [2.94, 0.38, 16.92], [8.42, 5.39, 17.02], [0.96, 3.2, 17.17], [6.46, 8.24, 17.18], [2.47, 9.05, 17.56], [6.9, 4.21, 17.59], [9.86, 6.7, 17.64], [3.71, 7.59, 17.74], [5.56, 5.58, 17.74], [8.21, 2.65, 17.77], [0.15, 0.37, 17.78], [4.26, 1.57, 17.93], [2.8, 4.9, 18.25], [8.3, 9.93, 18.28], [5.61, 2.81, 18.54], [0.97, 7.84, 18.57], [8.76, 1.08, 18.9], [2.74, 2.28, 19.04], [4.81, 0.01, 19.05], [8.35, 7.17, 19.08], [10.2, 5.15, 19.09], [4.05, 6.04, 19.18], [7.0, 8.54, 19.24], [1.3, 3.69, 19.26], [7.45, 4.5, 19.64], [2.82, 9.54, 19.66], [5.49, 7.35, 19.81], [10.08, 2.28, 19.9], [3.28, 0.68, 20.25], [4.82, 4.64, 20.41], [2.74, 6.91, 20.42], [10.19, 9.82, 20.46], [7.45, 1.74, 20.46], [8.68, 5.63, 20.58], [1.31, 8.36, 20.61], [6.11, 3.1, 20.63], [7.58, 9.25, 21.03], [2.03, 4.17, 21.15], [10.11, 6.95, 21.16], [4.56, 1.87, 21.28], [6.03, 8.03, 21.68], [0.7, 2.76, 21.7], [3.46, 5.49, 21.73], [4.69, 9.38, 21.85], [1.95, 1.3, 21.85], [9.4, 4.21, 21.89], [7.32, 6.48, 21.9], [7.97, 0.35, 22.06], [2.06, 8.85, 22.41], [6.65, 3.77, 22.5], [9.32, 1.58, 22.65], [4.69, 6.62, 22.67], [0.7, 7.43, 23.05], [5.13, 2.59, 23.07], [8.09, 5.08, 23.13], [1.94, 5.97, 23.22], [3.79, 3.95, 23.23], [6.44, 1.03, 23.26], [9.4, 8.84, 23.27], [3.37, 10.04, 23.41], [1.04, 3.28, 23.74], [6.53, 8.31, 23.77], [3.84, 1.19, 24.02], [9.34, 6.22, 24.05], [7.88, 9.55, 24.38], [0.97, 0.66, 24.52], [3.93, 8.48, 24.54], [6.58, 5.55, 24.56], [8.43, 3.53, 24.57], [2.28, 4.42, 24.66], [5.24, 6.92, 24.72], [9.67, 2.07, 24.74], [5.68, 2.88, 25.13], [1.05, 7.92, 25.14], [3.72, 5.73, 25.29], [8.31, 0.66, 25.38], [2.4, 9.15, 25.74], [3.05, 3.02, 25.89], [0.97, 5.29, 25.91], [8.42, 8.2, 25.94], [5.69, 0.12, 25.95], [6.91, 4.01, 26.06], [9.67, 6.74, 26.1], [4.34, 1.48, 26.12], [5.81, 7.63, 26.51], [0.26, 2.55, 26.63], [8.34, 5.33, 26.65], [2.79, 0.25, 26.77], [4.26, 6.41, 27.16], [9.07, 1.14, 27.18], [1.69, 3.87, 27.21], [2.92, 7.76, 27.33], [1.07, 9.77, 27.33], [7.64, 2.59, 27.37], [5.56, 4.86, 27.39], [7.09, 8.82, 27.54], [10.42, 7.23, 27.89], [4.88, 2.15, 27.99], [8.43, 10.05, 28.13], [2.92, 5.0, 28.15], [9.07, 5.81, 28.53], [3.37, 0.96, 28.56], [6.32, 3.46, 28.61], [10.3, 4.35, 28.7], [2.02, 2.33, 28.71], [5.56, 9.5, 28.74], [7.63, 7.22, 28.75], [1.61, 8.42, 28.89], [9.39, 1.69, 29.21], [4.7, 6.68, 29.22], [2.95, 9.66, 29.51], [7.59, 4.6, 29.55], [6.08, 7.89, 29.82], [10.22, 9.15, 29.97], [2.08, 6.82, 30.01], [4.85, 3.94, 30.11], [6.67, 1.96, 30.13], [0.5, 2.79, 30.2], [3.43, 5.3, 30.2], [7.93, 0.49, 30.2], [3.95, 1.33, 30.61], [9.35, 6.31, 30.63], [1.93, 4.1, 30.8], [7.47, 9.15, 30.74], [0.63, 7.6, 31.27], [1.19, 1.38, 31.42], [9.32, 3.68, 31.46], [6.5, 6.5, 31.33], [4.83, 8.58, 31.28], [5.16, 2.46, 31.63], [7.84, 5.19, 31.54], [3.54, 10.03, 31.58], [3.84, 6.13, 31.98], [8.67, 0.88, 32.2], [6.67, 3.76, 32.24], [1.96, 8.76, 32.17], [2.4, 4.78, 32.67], [8.13, 9.59, 32.56], [9.96, 2.26, 32.72], [1.09, 6.14, 32.74], [9.41, 8.14, 32.78], [5.86, 1.02, 32.77], [3.98, 3.43, 32.65], [4.92, 7.44, 32.96], [8.43, 5.58, 33.3], [3.31, 0.83, 33.32], [6.68, 8.28, 33.16], [1.31, 3.26, 33.55], [6.82, 4.21, 34.34], [2.77, 9.52, 33.92], [4.66, 0.86, 34.74], [8.54, 2.92, 34.33], [0.91, 1.05, 34.67], [3.48, 7.64, 34.44], [5.53, 5.76, 33.95], [9.75, 6.73, 34.41], [0.98, 8.58, 34.85], [5.76, 2.56, 34.91], [0.62, 4.07, 48.72], [1.44, 1.65, 47.98], [9.16, 0.82, 47.08], [10.36, 3.27, 46.19], [0.99, 0.69, 45.3], [2.19, 3.14, 44.42], [9.86, 2.24, 43.55], [0.93, 4.7, 42.66], [1.68, 2.1, 41.76], [9.36, 1.2, 40.86], [0.46, 3.64, 39.99], [1.24, 1.04, 39.05], [2.46, 3.49, 38.2], [10.12, 2.62, 37.39], [7.47, 1.86, 36.04], [1.83, 2.61, 35.2], [1.06, 9.11, 48.72], [1.88, 6.69, 47.98], [9.6, 5.87, 47.08], [10.8, 8.32, 46.19], [1.44, 5.74, 45.3], [2.63, 8.19, 44.42], [10.3, 7.29, 43.55], [1.38, 9.75, 42.66], [2.13, 7.14, 41.76], [9.78, 6.26, 40.88], [0.86, 8.74, 39.97], [1.65, 6.1, 39.15], [2.82, 8.52, 38.19], [10.43, 7.6, 37.46], [8.09, 6.73, 36.55], [2.15, 7.26, 35.59], [3.85, 2.38, 48.72], [4.67, -0.04, 47.98], [3.14, 9.23, 47.08], [3.46, 1.59, 46.19], [5.11, 9.1, 45.3], [5.42, 1.46, 44.42], [2.96, 0.56, 43.55], [4.16, 3.02, 42.66], [4.91, 0.42, 41.76], [3.32, 9.6, 40.89], [3.68, 1.98, 39.99], [5.26, 9.53, 39.11], [5.68, 1.93, 38.19], [3.23, 0.97, 37.19], [0.69, 0.0, 36.42], [6.92, 8.41, 34.91], [7.52, 5.75, 48.72], [8.34, 3.33, 47.98], [5.93, 2.5, 47.08], [7.13, 4.96, 46.19], [7.89, 2.37, 45.3], [9.09, 4.83, 44.42], [6.63, 3.93, 43.55], [7.83, 6.38, 42.66], [8.58, 3.78, 41.76], [6.12, 2.88, 40.87], [7.31, 5.35, 39.96], [8.11, 2.77, 39.12], [9.32, 5.19, 38.29], [6.91, 4.34, 37.26], [4.46, 3.33, 36.27], [9.16, 4.15, 35.56], [4.29, 7.43, 48.72], [5.11, 5.01, 47.98], [2.7, 4.19, 47.08], [3.9, 6.64, 46.19], [4.66, 4.06, 45.3], [5.86, 6.51, 44.42], [3.4, 5.61, 43.55], [4.61, 8.06, 42.66], [5.36, 5.46, 41.76], [2.91, 4.55, 40.88], [4.09, 7.02, 40.01], [4.9, 4.45, 39.09], [6.03, 7.02, 38.23], [3.58, 5.93, 37.38], [1.15, 5.06, 36.53], [5.54, 6.05, 35.73], [7.07, 0.7, 48.72], [8.78, 8.37, 47.98], [6.37, 7.55, 47.08], [7.57, 10.0, 46.19], [8.34, 7.42, 45.3], [9.53, 9.87, 44.42], [7.07, 8.97, 43.55], [7.39, 1.34, 42.66], [9.03, 8.83, 41.76], [6.55, 7.94, 40.88], [6.87, 0.31, 39.98], [8.48, 7.86, 39.11], [8.79, 0.24, 38.1], [7.11, 9.55, 37.24], [4.63, 8.51, 36.24], [9.3, 9.22, 35.59]], "largest_force_eV_per_A": 0.055}, "notes_on_the_results": {"warnings": ["Alone, the slab of NbO₂ has states deep in its gap, as a face that isn't fully reconstructed does. Its bare levels, the dipole and the work may therefore be far from a real surface's, and so may the line-up where the crystals hardly bond.", "The Fermi level has reached r²SCAN's own conduction band, whose carriers hold it back, so the barriers are less sure. The edges are read just behind the relaxed atoms.", "The joined cell has rearranged, moving an atom of Al in TiAl₃ by 2.7 Å, and another search could end elsewhere.", "The crystals have begun to react or mix, and the values include that. These atoms have lost at least half of their shortest bonds to their own crystal, and are bonded to the other: 1 O of NbO₂ (from Nb to Al)."]}, "run_times": ["structure search with the learned potential PET-MAD and D3 (336 atoms): 2,075 s on 16 vCPUs (AMD EPYC).", "r²SCAN+rVV10 potentials and edges of a bulk crystal in our DFT code (48 atoms): 22 s on 16 vCPUs (AMD EPYC).", "HSE06 band edges of a bulk crystal in our DFT code (48 atoms): 22 s on 60 vCPUs (AMD EPYC).", "r²SCAN+rVV10 relaxation of a slab in our DFT code, 5 runs (96 to 336 atoms): 52 to 2,212 s each on 16 vCPUs (AMD EPYC, Intel Xeon).", "r²SCAN+rVV10 single point of a slab in our DFT code, 5 runs (96 to 336 atoms): 11 to 462 s each on 16 vCPUs (AMD EPYC, Intel Xeon)."]}